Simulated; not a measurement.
{"formula": "ZnH2P2O7", "space_group": "C2/c", "property": "Bader charges", "method": {"name": "r²SCAN, with Bader's analysis of the density", "program": "our DFT code", "known_error": "In our tests on over 100 crystals, our DFT code's and VASP's mean charges of an element differed by 0.01 e in the median, and by about 0.3 e at most, in perchlorates, where our DFT code's match a calculation with all the electrons."}, "notes": ["Sites are numbered by element in the order of the structure's list, and are given only where an element's atoms differ by 0.05 e or more.", "A Bader charge is not an oxidation state: in a salt it's usually smaller, and in an alloy it also counts how the atoms share the space.", "Our own script averages the atoms' charges, and gives any maximum of the density on a bond between two like atoms of a non-metal or metalloid to those atoms.", "The remaining notes are on the crystal's structure and ground state.", "The gap in r²SCAN is typically 20 to 30% too narrow, by our tests."], "structure": {"cell": {"a": 6.929, "b": 7.752, "c": 9.23, "beta": 100.94}, "sites": [["Zn", "4a", 0, 0, 0], ["H", "8f", 0.1946, 0.2951, 0.1355], ["P", "8f", 0.1728, 0.3734, 0.6862], ["O", "4e", 0, 0.5321, 0.25], ["O", "8f", 0.0973, 0.2152, 0.6047], ["O", "8f", 0.1716, 0.1745, 0.1702], ["O", "8f", 0.2415, 0.0134, 0.8952]], "relaxed_in": "r²SCAN", "starting_structure": "a guess, made by putting other elements into another crystal's structure, and relaxing or resizing it with learned potentials"}, "values": {"mean_charges_e": {"Zn": 1.51, "H": 0.67, "P": 3.88, "O": -1.52}, "charges_of_unlike_sites_e": {"O1": -1.6, "O2": -1.54, "O3": -1.46, "O4": -1.51}, "mean_basin_volumes_Å3": {"Zn": 8.8, "H": 1.3, "P": 2.8, "O": 15.0}}, "ground_state": {"method": "r²SCAN", "program": "our DFT code", "energy_above_hull_meV_per_atom": 0, "magnetic_order": "none"}, "run_times": {"this_property": ["Our DFT code, r²SCAN single point with Bader charges (24 atoms, 144 k-points): 20 s on 16 vCPUs (Intel Xeon)."]}}